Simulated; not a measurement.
{"material": "F-43m BeSe(110) on P4mm BaTiO₃(100)", "family": "junctions of semiconductors and insulators", "design": {"substrate": "BaTiO3", "film": "BeSe", "fit": 1}, "method": "One abrupt interface between two stoichiometric slabs in vacuum, at 0 K, with the film strained to the substrate. Indices are on the axes of each space group's standard setting. Each crystal was relaxed beforehand in r²SCAN+rVV10 in VASP. The learned potential PET-MAD ranked its faces and endings, and with D3 chose the arrangement, and but for magnetic metals and some other magnets set the film's thinning and inner displacements and each slab's far face, which DFT holds as they are. r²SCAN+rVV10 in our DFT code (PAW, 480 eV, dipole correction) relaxed up to 6 Å on each side of the interface, and the same atoms of each slab alone, for up to three pairs of endings. The values are those of the pair with the highest work of separation less the cost of its two cuts, which is the potential's less what the bare slabs gain in DFT. Band edges are those of the unstrained bulk crystals in HSE06, plus any spin–orbit shift from r²SCAN in VASP, lined up by the atoms' potentials in each slab's middle, and followed to the interface along any field there.", "check_against_measurements": {"summary": "The valence offsets were compared with published measurements on 103 pairs, whatever face was measured, and the conduction offsets on 40, many of them derived from measured gaps. They were 0.91 and 0.93 eV off (root mean square). Half of the valence offsets were within 0.38 eV, but 19 missed by over 1 eV, and the worst by 3.9 eV. Sorted afterwards, those with a face that is said to be made neutral by a partly filled plane, or with a warning of a field, did no better than predicting no change, and those with a gap of over 6 eV were about 1.2 eV off. The work and the dipole are unchecked. About a fifth of the library was added after this comparison: most of its magnets, ordered alloys and semimetals, every crystal of over 24 atoms, and those with Pr, Nd or a noble gas.", "properties": {"valence offset": {"bar": "missed, with a mean error in a change of 0.92 eV, against a bar of 0.35 and 1.76 for predicting no change", "least_change_taken_as_resolved": "0.95 eV"}, "conduction offset": {"bar": "missed, with a mean error in a change of 0.70 eV, against a bar of 0.35 and 1.42 for predicting no change", "least_change_taken_as_resolved": "0.95 eV"}}}, "known_limit": "Our DFT code often warns that a k-mesh, which is shifted off Γ, lacks the crystal's symmetry. For 107 bulk crystals with that warning, the HSE06 gaps were within 0.1 eV of VASP's. Its effect on the slabs is untested.", "warnings": ["Nothing tests how far the two crystals would react in time, or whether this interface could be grown. Other faces, endings or oxygen contents can give very different values."], "caution": "Some of these results are doubtful; see the notes after them.", "substrate": {"formula": "BaTiO3", "space_group": "P4mm", "lattice_lengths_A": [3.976, 3.976, 4.038], "face": "(100)", "cells_in_the_ending": 1, "outer_planes_before_relaxing": "TiO₂, BaO at 2.0 Å", "on_the_relaxed_bare_face": "each element's outermost atom lies at a depth of 0.0 Å for O, 0.1 Å for Ti and 1.9 Å for Ba", "hse06_gap_eV": 3.28, "r2scan_rvv10_gap_without_spin_orbit_coupling_eV": 2.21, "spin_orbit_coupling_included": true, "bare_ionisation_energy_eV": 7.45, "bare_electron_affinity_eV": 4.17}, "film": {"formula": "BeSe", "space_group": "F-43m", "lattice_lengths_A": [5.156, 5.156, 5.156], "face": "(110)", "cells_in_the_ending": 1, "outer_planes_before_relaxing": "BeSe, BeSe at 1.8 Å", "on_the_relaxed_bare_face": "each element's outermost atom lies at a depth of 0.0 Å for Se and 0.5 Å for Be", "note": "The lattice lengths are the unstrained crystal's, and the bare levels the strained film's.", "hse06_gap_eV": 3.34, "r2scan_rvv10_gap_without_spin_orbit_coupling_eV": 3.06, "spin_orbit_coupling_included": true, "bare_ionisation_energy_eV": 6.44, "bare_electron_affinity_eV": 3.11}, "fit": "5 cells of BeSe(110) on 6 of BaTiO₃(100), with [1-1-1] along [021], in 96.3 Å² and 250 atoms; the film is strained by +3.9% and −1.3% in the plane and −0.8% along its normal", "values": {"valence_offset_eV": 1.56, "conduction_offset_eV": 1.61, "work_of_separation_J_per_m2": 0.55, "shortest_distance_across_A": 1.49, "interface_dipole_eV": 0.54, "alignment": "staggered (type II), with the lower conduction edge in BaTiO₃ and the higher valence edge in BeSe"}, "standard_errors": {}, "definitions": {"valence_offset_eV": "The film's valence edge less the substrate's.", "conduction_offset_eV": "The film's conduction edge less the substrate's.", "work_of_separation_J_per_m2": "The energy to part the interface into two relaxed slabs, with the film still strained.", "shortest_distance_across_A": "The shortest distance between an atom of the substrate and one of the film.", "interface_dipole_eV": "How far joining raises the film's levels against the substrate's, from where a common vacuum level puts them."}, "search": ["the learned potential PET-MAD, with D3's dispersion, relaxed 32 placings of 2 pairs of endings, and has a work of separation of 0.59 J/m² for this one", "BaTiO₃ ends, before relaxing and in one cell of its face, in TiO₂, BaO at 2.0 Å", "BeSe ends, before relaxing and in one cell of its face, in BeSe, BeSe at 1.8 Å"], "other_endings": ["in the same DFT with BaTiO₃ ending in BaO, TiO₂ at 2.0 Å, which ranks 0.29 J/m² behind: valence offset −2.16 eV, conduction offset −2.11 eV, dipole +0.46 eV and work of separation 0.26 J/m², with a bare ionisation energy of 3.83 eV for BaTiO₃ and Se–O nearest across (its joined cell's furthest atom, of Be, moved 0.61 Å; less sure, for a field in a slab and next to no gap in the joined cell)"], "bonding": "shortest distance across 1.49 Å (Be–O, the film's atom first); contacts within 1.17 times their covalent radii and 0.7 Å of both atoms' shortest: Be–O 1.0 per nm² at 1.49 Å, Se–Ti 4.2 per nm² at 2.89–3.26 Å", "structure": {"cell_A": [[7.952, 4.038, 0.0], [-7.952, 8.076, 0.0], [0.0, 0.0, 50.4]], "symbols": "Ba O Ti O O Ba O Ti O O Ba O Ti O O Ba O Ti O O Ba O Ti O O Ba O Ti O O Ba O Ti O O Ba O Ti O O Ba O Ti O O Ba O Ti O O Ba O Ti O O Ba O Ti O O Ba O Ti O O Ba O Ti O O Ba O Ti O O Ba O Ti O O Ba O Ti O O Ba O Ti O O Ba O Ti O O Ba O Ti O O Ba O Ti O O Ba O Ti O O Ba O Ti O O Ba O Ti O O Ba O Ti O O Ba O Ti O O Ba O Ti O O Ba O Ti O O Ba O Ti O O Ba O Ti O O Be Se Be Se Be Se Be Se Be Se Be Se Be Se Be Se Be Se Be Se Be Se Be Se Be Se Be Se Be Se Be Se Be Se Be Se Be Se Be Se Be Se Be Se Be Se Be Se Be Se Be Se Be Se Be Se Be Se Be Se Be Se Be Se Be Se Be Se Be Se Be Se Be Se Be Se Be Se Be Se Be Se Be Se Be Se Be Se Be Se Be Se Be Se Be Se Be Se Be Se", "substrate_atoms": 150, "positions_from_the_learned_potential_A": [[-3.97, 4.06, 6.76], [-2.0, 6.01, 6.71], [-1.97, 6.11, 8.61], [-1.99, 8.01, 8.62], [-3.98, 6.02, 8.62], [-3.97, 4.05, 10.66], [-1.99, 6.01, 10.65], [-1.99, 6.13, 12.62], [-1.99, 7.99, 12.62], [-3.98, 6.01, 12.62], [-3.98, 4.05, 14.61], [-1.99, 6.01, 14.61], [-1.99, 6.13, 16.6], [-1.99, 7.99, 16.6], [-3.98, 6.01, 16.6], [-3.98, 4.05, 18.59], [-1.99, 6.01, 18.59], [-1.93, 6.13, 20.53], [-1.98, 7.98, 20.58], [-4.0, 6.01, 20.56], [-4.02, 4.09, 22.57], [-2.01, 6.05, 22.58], [-1.88, 6.03, 24.44], [-2.0, 7.94, 24.64], [-4.08, 6.03, 24.58], [-3.97, 8.1, 6.76], [-2.0, 10.04, 6.71], [-1.97, 10.15, 8.61], [5.96, 3.97, 8.62], [-3.98, 10.06, 8.62], [-3.97, 8.09, 10.66], [-1.99, 10.05, 10.65], [-1.99, 10.16, 12.62], [5.96, 3.95, 12.62], [-3.98, 10.05, 12.62], [-3.98, 8.09, 14.61], [-1.99, 10.05, 14.61], [-1.99, 10.16, 16.6], [5.96, 3.95, 16.6], [-3.98, 10.05, 16.6], [-3.98, 8.09, 18.59], [-1.99, 10.05, 18.59], [-1.91, 10.18, 20.6], [5.95, 3.94, 20.58], [-4.01, 10.04, 20.6], [-3.93, 8.08, 22.57], [-1.94, 10.1, 22.59], [-1.75, 9.77, 24.59], [-1.98, 10.84, 25.96], [-3.98, 10.06, 24.34], [0.01, 0.02, 6.76], [1.98, 1.97, 6.71], [2.0, 2.07, 8.61], [1.99, 3.97, 8.62], [-0.01, 1.98, 8.62], [0.0, 0.01, 10.66], [1.99, 1.97, 10.65], [1.99, 2.09, 12.62], [1.99, 3.95, 12.62], [-0.0, 1.97, 12.62], [-0.0, 0.01, 14.61], [1.99, 1.97, 14.61], [1.99, 2.09, 16.6], [1.99, 3.95, 16.6], [-0.0, 1.97, 16.6], [-0.0, 0.01, 18.59], [1.99, 1.97, 18.59], [2.05, 2.08, 20.58], [1.98, 3.94, 20.57], [-0.06, 1.97, 20.58], [-0.01, 0.05, 22.68], [1.92, 1.98, 22.55], [2.24, 2.08, 24.52], [1.92, 3.86, 24.56], [-0.44, 1.79, 24.75], [0.01, 4.06, 6.76], [1.98, 6.01, 6.71], [2.0, 6.11, 8.61], [1.99, 8.01, 8.62], [-0.01, 6.02, 8.62], [0.0, 4.05, 10.66], [1.99, 6.01, 10.65], [1.99, 6.13, 12.62], [1.99, 7.99, 12.62], [-0.0, 6.01, 12.62], [-0.0, 4.05, 14.61], [1.99, 6.01, 14.61], [1.99, 6.13, 16.6], [1.99, 7.99, 16.6], [-0.0, 6.01, 16.6], [-0.0, 4.05, 18.59], [1.99, 6.01, 18.59], [2.05, 6.11, 20.52], [1.97, 7.96, 20.57], [-0.05, 5.98, 20.57], [0.03, 3.99, 22.62], [1.95, 5.96, 22.53], [2.06, 6.07, 24.4], [2.01, 7.82, 24.54], [-0.08, 5.95, 24.51], [0.01, 8.1, 6.76], [1.98, 10.04, 6.71], [-5.95, 6.11, 8.61], [-5.97, 8.01, 8.62], [-0.01, 10.06, 8.62], [0.0, 8.09, 10.66], [1.99, 10.05, 10.65], [-5.96, 6.13, 12.62], [-5.96, 7.99, 12.62], [-0.0, 10.05, 12.62], [-0.0, 8.09, 14.61], [1.99, 10.05, 14.61], [-5.96, 6.13, 16.6], [-5.96, 7.99, 16.6], [-0.0, 10.05, 16.6], [-0.0, 8.09, 18.59], [1.99, 10.05, 18.59], [-5.92, 6.16, 20.56], [-5.99, 7.99, 20.58], [-0.02, 10.05, 20.57], [0.09, 8.05, 22.57], [-5.94, 6.04, 22.54], [-5.88, 6.26, 24.48], [-5.96, 8.07, 24.45], [0.07, 9.96, 24.45], [3.99, 4.06, 6.76], [5.96, 6.01, 6.71], [-1.97, 2.07, 8.61], [-1.99, 3.97, 8.62], [3.97, 6.02, 8.62], [3.98, 4.05, 10.66], [5.96, 6.01, 10.65], [-1.99, 2.09, 12.62], [-1.99, 3.95, 12.62], [3.98, 6.01, 12.62], [3.98, 4.05, 14.61], [5.96, 6.01, 14.61], [-1.99, 2.09, 16.6], [-1.99, 3.95, 16.6], [3.98, 6.01, 16.6], [3.98, 4.05, 18.59], [5.96, 6.01, 18.59], [-1.93, 2.1, 20.57], [-2.01, 3.94, 20.59], [3.92, 6.0, 20.56], [3.99, 4.02, 22.56], [5.9, 5.99, 22.58], [-2.12, 2.28, 24.5], [-2.11, 4.06, 24.43], [3.91, 5.86, 24.45], [-1.33, 8.56, 43.14], [-3.05, 7.4, 43.69], [-4.17, 7.98, 41.85], [0.2, 7.77, 41.8], [-1.0, 8.39, 39.98], [-3.0, 7.37, 40.0], [-4.18, 7.98, 38.2], [0.19, 7.77, 38.2], [-0.99, 8.38, 36.39], [-2.99, 7.37, 36.39], [-4.18, 7.98, 34.58], [0.19, 7.77, 34.58], [-0.99, 8.38, 32.77], [-2.99, 7.37, 32.77], [-4.19, 7.99, 30.99], [0.19, 7.78, 30.98], [-0.99, 8.43, 29.15], [-2.98, 7.39, 29.18], [-4.49, 8.13, 27.8], [0.15, 7.8, 27.35], [3.44, 6.13, 43.14], [1.72, 4.98, 43.69], [0.6, 5.55, 41.85], [4.97, 5.35, 41.8], [3.77, 5.96, 39.98], [1.78, 4.95, 40.0], [0.6, 5.56, 38.2], [4.96, 5.35, 38.2], [3.78, 5.96, 36.39], [1.78, 4.94, 36.39], [0.6, 5.56, 34.58], [4.96, 5.35, 34.58], [3.78, 5.96, 32.77], [1.78, 4.94, 32.77], [0.6, 5.56, 30.99], [4.96, 5.34, 30.97], [3.82, 5.96, 29.13], [1.83, 4.94, 29.18], [0.3, 5.75, 27.88], [4.97, 5.42, 27.32], [0.26, 11.79, 43.14], [-1.46, 10.63, 43.69], [5.37, 3.13, 41.85], [-6.16, 6.96, 41.8], [-7.36, 7.58, 39.98], [-1.41, 10.6, 40.0], [5.37, 3.13, 38.2], [-6.17, 6.96, 38.2], [-7.36, 7.58, 36.39], [-1.4, 10.6, 36.39], [5.37, 3.13, 34.58], [-6.17, 6.96, 34.58], [-7.36, 7.58, 32.77], [-1.4, 10.6, 32.77], [5.37, 3.13, 30.95], [-6.19, 6.97, 30.96], [0.51, 11.58, 29.12], [-1.46, 10.61, 29.13], [5.29, 3.16, 27.22], [-6.19, 6.89, 27.35], [-2.92, 5.33, 43.14], [3.31, 8.21, 43.69], [2.19, 8.78, 41.85], [-1.39, 4.54, 41.8], [-2.59, 5.16, 39.98], [3.37, 8.18, 40.0], [2.19, 8.79, 38.2], [-1.4, 4.54, 38.2], [-2.58, 5.15, 36.39], [3.37, 8.18, 36.39], [2.19, 8.79, 34.58], [-1.4, 4.54, 34.58], [-2.58, 5.15, 32.77], [3.37, 8.18, 32.77], [2.17, 8.8, 31.0], [-1.39, 4.54, 30.99], [-2.58, 5.18, 29.19], [3.41, 8.16, 29.22], [1.9, 8.87, 27.87], [-1.43, 4.64, 27.39], [1.85, 2.9, 43.14], [0.13, 1.75, 43.69], [-0.99, 2.32, 41.85], [3.38, 2.12, 41.8], [2.18, 2.73, 39.98], [0.18, 1.72, 40.0], [-0.99, 2.33, 38.2], [3.37, 2.12, 38.2], [2.19, 2.73, 36.39], [0.19, 1.71, 36.39], [-0.99, 2.33, 34.58], [3.37, 2.12, 34.58], [2.19, 2.73, 32.77], [0.19, 1.71, 32.77], [-1.0, 2.32, 30.99], [3.37, 2.13, 30.97], [2.17, 2.71, 29.15], [0.19, 1.71, 29.18], [-1.27, 2.52, 27.8], [3.21, 2.12, 27.32]], "relaxed_positions_A": [[-3.97, 4.06, 6.76], [-2.0, 6.01, 6.71], [-1.97, 6.11, 8.61], [-1.99, 8.01, 8.62], [-3.98, 6.02, 8.62], [-3.97, 4.05, 10.66], [-1.99, 6.01, 10.65], [-1.99, 6.13, 12.62], [-1.99, 7.99, 12.62], [-3.98, 6.01, 12.62], [-3.98, 4.05, 14.61], [-1.99, 6.01, 14.61], [-1.99, 6.13, 16.6], [-1.99, 7.99, 16.6], [-3.98, 6.01, 16.6], [-3.98, 4.05, 18.59], [-1.99, 6.01, 18.59], [-1.93, 6.13, 20.53], [-1.98, 7.98, 20.58], [-4.0, 6.02, 20.56], [-4.03, 4.09, 22.57], [-2.01, 6.05, 22.59], [-1.88, 6.04, 24.44], [-2.0, 7.94, 24.63], [-4.07, 6.04, 24.58], [-3.97, 8.1, 6.76], [-2.0, 10.04, 6.71], [-1.97, 10.15, 8.61], [5.96, 3.97, 8.62], [-3.98, 10.06, 8.62], [-3.97, 8.09, 10.66], [-1.99, 10.05, 10.65], [-1.99, 10.16, 12.62], [5.96, 3.95, 12.62], [-3.98, 10.05, 12.62], [-3.98, 8.09, 14.61], [-1.99, 10.05, 14.61], [-1.99, 10.16, 16.6], [5.96, 3.95, 16.6], [-3.98, 10.05, 16.6], [-3.98, 8.09, 18.59], [-1.99, 10.05, 18.59], [-1.91, 10.18, 20.61], [5.95, 3.95, 20.58], [-4.01, 10.04, 20.59], [-3.93, 8.08, 22.57], [-1.94, 10.11, 22.59], [-1.75, 9.78, 24.57], [-1.97, 10.88, 25.93], [-3.96, 10.07, 24.33], [0.01, 0.02, 6.76], [1.98, 1.97, 6.71], [2.0, 2.07, 8.61], [1.99, 3.97, 8.62], [-0.01, 1.98, 8.62], [0.0, 0.01, 10.66], [1.99, 1.97, 10.65], [1.99, 2.09, 12.62], [1.99, 3.95, 12.62], [0.0, 1.97, 12.62], [0.0, 0.01, 14.61], [1.99, 1.97, 14.61], [1.99, 2.09, 16.6], [1.99, 3.95, 16.6], [0.0, 1.97, 16.6], [0.0, 0.01, 18.59], [1.99, 1.97, 18.59], [2.05, 2.08, 20.6], [1.98, 3.94, 20.57], [-0.06, 1.97, 20.58], [-0.01, 0.06, 22.68], [1.92, 1.98, 22.56], [2.26, 2.08, 24.55], [1.93, 3.86, 24.56], [-0.46, 1.79, 24.78], [0.01, 4.06, 6.76], [1.98, 6.01, 6.71], [2.0, 6.11, 8.61], [1.99, 8.01, 8.62], [-0.01, 6.02, 8.62], [0.0, 4.05, 10.66], [1.99, 6.01, 10.65], [1.99, 6.13, 12.62], [1.99, 7.99, 12.62], [0.0, 6.01, 12.62], [0.0, 4.05, 14.61], [1.99, 6.01, 14.61], [1.99, 6.13, 16.6], [1.99, 7.99, 16.6], [0.0, 6.01, 16.6], [0.0, 4.05, 18.59], [1.99, 6.01, 18.59], [2.05, 6.11, 20.53], [1.97, 7.97, 20.57], [-0.05, 5.98, 20.57], [0.03, 3.97, 22.63], [1.94, 5.96, 22.53], [2.04, 6.08, 24.4], [2.0, 7.84, 24.53], [-0.07, 5.94, 24.51], [0.01, 8.1, 6.76], [1.98, 10.04, 6.71], [-5.95, 6.11, 8.61], [-5.97, 8.01, 8.62], [-0.01, 10.06, 8.62], [0.0, 8.09, 10.66], [1.99, 10.05, 10.65], [-5.96, 6.13, 12.62], [-5.96, 7.99, 12.62], [0.0, 10.05, 12.62], [0.0, 8.09, 14.61], [1.99, 10.05, 14.61], [-5.96, 6.13, 16.6], [-5.96, 7.99, 16.6], [0.0, 10.05, 16.6], [0.0, 8.09, 18.59], [1.99, 10.05, 18.59], [-5.92, 6.16, 20.57], [-5.99, 8.0, 20.58], [-0.02, 10.05, 20.57], [0.08, 8.06, 22.57], [-5.94, 6.04, 22.54], [-5.88, 6.27, 24.48], [-5.95, 8.07, 24.45], [0.07, 9.98, 24.42], [3.99, 4.06, 6.76], [5.96, 6.01, 6.71], [-1.97, 2.07, 8.61], [-1.99, 3.97, 8.62], [3.97, 6.02, 8.62], [3.98, 4.05, 10.66], [5.96, 6.01, 10.65], [-1.99, 2.09, 12.62], [-1.99, 3.95, 12.62], [3.98, 6.01, 12.62], [3.98, 4.05, 14.61], [5.96, 6.01, 14.61], [-1.99, 2.09, 16.6], [-1.99, 3.95, 16.6], [3.98, 6.01, 16.6], [3.98, 4.05, 18.59], [5.96, 6.01, 18.59], [-1.93, 2.1, 20.58], [-2.01, 3.94, 20.6], [3.93, 6.0, 20.56], [3.99, 4.02, 22.56], [5.9, 5.98, 22.59], [-2.13, 2.28, 24.51], [-2.1, 4.06, 24.42], [3.9, 5.87, 24.44], [-1.34, 8.56, 43.14], [-3.06, 7.4, 43.68], [-4.18, 7.98, 41.85], [0.19, 7.77, 41.8], [-1.01, 8.38, 39.98], [-3.01, 7.37, 40.0], [-4.19, 7.98, 38.19], [0.18, 7.77, 38.19], [-1.01, 8.38, 36.39], [-3.0, 7.37, 36.39], [-4.19, 7.98, 34.58], [0.18, 7.77, 34.58], [-1.01, 8.38, 32.77], [-3.0, 7.37, 32.77], [-4.21, 7.99, 30.98], [0.17, 7.77, 30.98], [-1.0, 8.42, 29.14], [-2.99, 7.38, 29.17], [-4.49, 8.09, 27.76], [0.14, 7.79, 27.33], [3.43, 6.13, 43.14], [1.71, 4.98, 43.68], [0.59, 5.55, 41.85], [4.96, 5.35, 41.8], [3.76, 5.96, 39.98], [1.76, 4.95, 40.0], [0.58, 5.56, 38.19], [4.95, 5.35, 38.19], [3.76, 5.96, 36.39], [1.77, 4.94, 36.39], [0.58, 5.56, 34.58], [4.95, 5.35, 34.58], [3.76, 5.96, 32.77], [1.77, 4.94, 32.77], [0.59, 5.56, 30.98], [4.95, 5.34, 30.96], [3.81, 5.96, 29.11], [1.82, 4.93, 29.16], [0.3, 5.75, 27.88], [4.97, 5.42, 27.29], [0.25, 11.79, 43.14], [-1.47, 10.63, 43.68], [5.36, 3.13, 41.85], [-6.18, 6.96, 41.8], [-7.37, 7.58, 39.98], [-1.42, 10.6, 40.0], [5.35, 3.13, 38.19], [-6.18, 6.96, 38.19], [-7.37, 7.57, 36.39], [-1.41, 10.6, 36.39], [5.35, 3.13, 34.58], [-6.18, 6.96, 34.58], [-7.37, 7.57, 32.77], [-1.41, 10.6, 32.77], [5.36, 3.12, 30.94], [-6.2, 6.97, 30.94], [0.5, 11.57, 29.1], [-1.47, 10.6, 29.11], [5.29, 3.17, 27.21], [-6.19, 6.87, 27.31], [-2.93, 5.33, 43.14], [3.3, 8.21, 43.68], [2.18, 8.78, 41.85], [-1.41, 4.54, 41.8], [-2.6, 5.15, 39.98], [3.35, 8.18, 40.0], [2.17, 8.79, 38.19], [-1.41, 4.54, 38.19], [-2.6, 5.15, 36.39], [3.36, 8.17, 36.39], [2.17, 8.79, 34.58], [-1.41, 4.54, 34.58], [-2.6, 5.15, 32.77], [3.36, 8.17, 32.77], [2.16, 8.79, 31.0], [-1.41, 4.54, 30.98], [-2.59, 5.18, 29.16], [3.4, 8.15, 29.21], [1.9, 8.85, 27.86], [-1.44, 4.64, 27.35], [1.84, 2.9, 43.14], [0.12, 1.75, 43.68], [-1.0, 2.32, 41.85], [3.37, 2.12, 41.8], [2.17, 2.73, 39.98], [0.17, 1.72, 40.0], [-1.01, 2.33, 38.19], [3.36, 2.12, 38.19], [2.17, 2.73, 36.39], [0.18, 1.71, 36.39], [-1.01, 2.33, 34.58], [3.36, 2.12, 34.58], [2.17, 2.73, 32.77], [0.18, 1.71, 32.77], [-1.02, 2.31, 30.98], [3.35, 2.12, 30.95], [2.16, 2.7, 29.12], [0.18, 1.7, 29.16], [-1.24, 2.5, 27.74], [3.21, 2.09, 27.28]], "largest_force_eV_per_A": 0.016}, "notes_on_the_results": {"warnings": ["The joined cell has rearranged, moving an atom of O in BaTiO₃ by 1.8 Å, and another search could end elsewhere."]}, "run_times": ["structure search with the learned potential PET-MAD and D3 (250 atoms): 795 s on 16 vCPUs (AMD EPYC).", "r²SCAN+rVV10 potentials and edges of a bulk crystal in our DFT code, 2 runs (2 to 5 atoms): 5 to 7 s each on 16 vCPUs (Intel Xeon).", "HSE06 band edges of a bulk crystal in our DFT code, 2 runs (2 to 5 atoms): 9 to 14 s each on 16 vCPUs (AMD EPYC, Intel Xeon).", "r²SCAN+rVV10 relaxation of a slab in our DFT code, 5 runs (100 to 250 atoms): 58 to 889 s each on 16 vCPUs (AMD EPYC).", "r²SCAN+rVV10 single point of a slab in our DFT code, 5 runs (100 to 250 atoms): 62 to 857 s each on 16 vCPUs (AMD EPYC)."]}